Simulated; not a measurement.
{"formula": "Cs4PdGe2O7", "space_group": "P-1", "property": "effective masses", "method": {"name": "r²SCAN without spin–orbit coupling or phonons, as the bare bands' conductivity masses, averaged over each edge's carriers at 300 K", "program": "The DFT code and BoltzTraP2 26.3.1"}, "notes": ["A carrier's mass is the harmonic mean over directions.", "The distance to the next band is the least at one k-point, among the states within 0.1 eV of the edge.", "A density-of-states mass gives the effective density of states at 300 K, and can lie under the conductivity mass where a band isn't parabolic.", "Values are capped at 50 mₑ. A heavier mass is only rough, and the interpolation's noise can make it far too light.", "Coordinates of k are in the reciprocal axes of the conventional cell.", "The remaining notes are on the crystal's structure and ground state.", "In our tests on compounds of Rh, Ir, Pd, Pt or Au with oxygen or a halogen, the gap in r²SCAN was typically 30 to 50% narrower than HSE06's, which may itself be too wide."], "caution": "Some of these results are doubtful; see the notes after them.", "structure": {"cell": {"a": 6.592, "b": 7.653, "c": 7.7, "alpha": 115.17, "beta": 108.62, "gamma": 98.67}, "sites": [["Cs", "2i", 0.1759, 0.7765, 0.4037], ["Cs", "2i", 0.4514, 0.729, 0.959], ["Pd", "1a", 0, 0, 0], ["Ge", "2i", 0.2812, 0.2766, 0.4217], ["O", "1h", 0.5, 0.5, 0.5], ["O", "2i", 0.0156, 0.2615, 0.2499], ["O", "2i", 0.299, 0.2663, 0.6439], ["O", "2i", 0.3126, 0.0623, 0.2271]], "relaxed_in": "r²SCAN", "starting_structure": "a guess, made by putting other elements into another crystal's structure, and relaxing or resizing it with learned potentials"}, "values": {"electron_mass_mₑ": 3.6, "electron_masses_by_direction_mₑ": {"at 7° from [011]": 1.6, "at 8° from the normal to the bc plane": 6.4, "at 4° from [01−1]": 19}, "electron_density_of_states_mass_mₑ": 4.1, "effective_density_of_conduction_states_at_300_K_per_cm3": 2.1e+20, "conduction_bottom_at": "zone-boundary point k = (0, 0.5, −0.5)", "distance_to_the_next_conduction_band_eV": 0.64, "hole_mass_mₑ": 17, "hole_masses_by_direction_mₑ": {"along [111]": 6.5, "at 11° from [01−1]": "over 50", "at 15° from [1−1−1]": "over 50"}, "hole_density_of_states_mass_mₑ": 13, "effective_density_of_valence_states_at_300_K_per_cm3": 1.2e+21, "valence_top_at": "zone-boundary point k = (0, 0, 0.5)", "distance_to_the_next_valence_band_eV": 0.05}, "ground_state": {"method": "r²SCAN", "program": "dft", "energy_above_hull_meV_per_atom": 0, "magnetic_order": "none"}, "notes_on_the_results": {"notes": ["Holes, whose edge lies at the zone-boundary point k = (0, 0, 0.5): 6.47 mₑ along [111], 56 at 11° from [01−1] and 250 at 15° from [1−1−1], with a harmonic mean of 17.0. Their density-of-states mass, with all bands and valleys, is 13.1 mₑ. At the edge's own wavevector, the next band lies 0.14 eV lower. Among the states within 0.1 eV of the edge, that vertical distance falls to about 0.05 eV."], "on_the_method": {"known_error": "We have no test on bands as narrow as its electrons' and holes', whose masses depend strongly on the functional, and whose real carriers often hop as small polarons."}}, "run_times": {"this_property": ["r²SCAN single point with band energies, 5 runs (14 atoms, 36 k-points): from 10 s (bands at 91 k-points) to 21 s (bands at 320 k-points) on 16 vCPUs, summing to 75 s.", "BoltzTraP2, band interpolation and Boltzmann transport (14 atoms, 3 bands, 390 irreducible k-points): 5 s on 4 vCPUs (Intel Xeon).", "Together these used 20 vCPU-minutes."]}}